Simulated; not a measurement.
{"formula": "Y4Rh4Ge3", "space_group": "C2/c", "property": "orbital make-up of the electronic states", "method": {"name": "r²SCAN, with Löwdin's projections of the states", "program": "our DFT code", "known_error": "In our tests on 61 crystals, our DFT code and VASP agreed within 0.05 eV on a centre and 1 point on a share nine times in ten, but another choice of orbitals often changes a share by 10 to 60% of itself, and typically moves a centre by 0.1 eV, or by 0.3 for an early metal's d and 0.7 for a metal's p."}, "notes": ["Our DFT code projects the states on free atoms' orbitals, made orthogonal by Löwdin's method, and our own script averages over energy, so counts and shares are approximate.", "A shell's centre is the mean energy of the middle 80% of its filled states, over all its element's atoms, and its marks are the means around their 10% and 90% points. Its count includes its share of the bonds, so a formally empty shell has one too.", "Energies are from the Fermi level, and states are counted down to −12 eV, or −17 for Y 4d, Ge 4s and Ge 4p. A shell may have gaps between its marks, so its centre is a mean and needn't be a level. Weight in a distant band can pull a mark far out, and the centre too.", "Densities of states are of both spins, and are converged to about 5%, except beside narrow peaks and in dips. Those at the Fermi level are averaged over about 0.1 eV, so beside a steep edge they take in its tail.", "The rest of the states lies in shells that aren't named, such as most elements' outer s, or in no orbital, as between the atoms. Most metals' empty p shells aren't projected on, so their neighbours' counts and shares take in part of that weight.", "The d shell of Y is wide enough to take in part of the neighbours' states, so its weight in the filled states and at the Fermi level can be too high."], "values": {"filled_shells": {"Y 4d": {"electrons_per_atom": 2.0, "centre_eV": -2.55, "lower_mark_eV": -6.4, "upper_mark_eV": -0.5}, "Rh 4d": {"electrons_per_atom": 8.4, "centre_eV": -2.65, "lower_mark_eV": -4.3, "upper_mark_eV": -1.3}, "Ge 4s": {"electrons_per_atom": 1.3, "centre_eV": -9.32, "lower_mark_eV": -9.9, "upper_mark_eV": -6.0}, "Ge 4p": {"electrons_per_atom": 3.0, "centre_eV": -3.23, "lower_mark_eV": -4.9, "upper_mark_eV": -0.7}}, "states_at_the_fermi_level_per_eV_per_atom": 0.42, "mean_states_per_eV_per_atom_in_ranges_from_the_fermi_level": {"−1.5 to 0 eV": 0.57, "−0.3 to 0 eV": 0.43, "0 to 0.3 eV": 0.44, "0 to 1.5 eV": 0.61}, "shares_at_the_fermi_level_percent": {"Y 4d": 37, "Rh 4d": 30, "Ge 4p": 21, "Ge 4s": 1, "the rest": 10}, "states_at_the_fermi_level_per_eV_per_atom_of_its_element": {"Y 4d": 0.43, "Rh 4d": 0.35, "Ge 4s": 0.015, "Ge 4p": 0.33}}, "structure": {"cell": {"a": 20.975, "b": 5.498, "c": 7.802, "beta": 109.61}, "sites": [["Y", "8f", 0.0671, 0.1489, 0.1665], ["Y", "8f", 0.1715, 0.3834, 0.8982], ["Rh", "8f", 0.0622, 0.3629, 0.516], ["Rh", "8f", 0.2216, 0.1537, 0.3092], ["Ge", "4e", 0, 0.6512, 0.25], ["Ge", "8f", 0.1699, 0.121, 0.5532]], "relaxed_in": "r²SCAN", "starting_structure": "a guess, made by putting other elements into another crystal's structure, and relaxing or resizing it with learned potentials"}, "ground_state": {"method": "r²SCAN", "program": "our DFT code", "energy_above_hull_meV_per_atom": 0, "magnetic_order": "none"}, "notes_on_the_results": {"notes": ["Within 1.5 eV of the Fermi level the density of states, per eV and atom and averaged over about 0.1 eV, is highest (0.86) at +0.75 eV. Within 1.5 eV of the Fermi level it is lowest (0.39) at +0.30 eV."]}, "run_times": {"this_property": ["Our DFT code, r²SCAN single point with density of states (22 atoms, 245 k-points, 1,521-point k-mesh for the density of states): 4.7 min on 16 vCPUs (Intel Xeon)."]}}